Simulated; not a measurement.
{"series": "Pairs of F on a site of O with a defect on a site of O in polar orthorhombic HfO2, at the charge 0", "what_changes": "the partner", "about": "These values are gathered from the members' own records, and the series may have further members that aren't given here. A pair of members is compared in the methods that have both. The methods disagree on it if two put it in opposite orders, each by more than any stated margin, and it's otherwise too close to tell if one is within that margin. Signs are counted likewise. A percentage is null where the mean size is within the margin. Agreement between methods doesn't show that they're right.", "quantities": [{"quantity": "the relaxation volume, in Å³", "methods_and_checks": ["Plane-wave PAW DFT, from supercells' stresses, with each method on its own lattice. Against measurements, and as a share of their mean size, HSE06 missed the volumes of 12 dopants in Si, Ge, GaAs and diamond by 20% on average, the pressure shifts of 16 levels in Si, Ge, GaAs and InP by 19%, and the traceless dipoles of 6 defects in Si and diamond by 26%, with every clear sign right. Most of those levels' shifts are largely the band's own. No other host was checked, and so no oxide or nitride."], "members": [{"member": "F on a site of O", "HSE06": 2.3, "DD-r²SCAN": 2.2, "r²SCAN": 2.1}, {"member": "N on a site of O", "HSE06": 2.3, "DD-r²SCAN": 2.3, "r²SCAN": 2.3}, {"member": "a vacancy of O", "HSE06": -0.7, "DD-r²SCAN": -0.8, "r²SCAN": -0.9}], "agreement": {"margin": 0.7, "all methods": {"on_each_member's_sign": {"agree": 2, "disagree": 0, "too_close_to_tell": 1}, "on_each_pair's_order": {"agree": 2, "disagree": 0, "too_close_to_tell": 1}}, "DD-r²SCAN against HSE06": {"on_each_member's_sign": {"agree": 2, "disagree": 0, "too_close_to_tell": 1}, "on_each_pair's_order": {"agree": 2, "disagree": 0, "too_close_to_tell": 1}, "mean_difference": -0.0667, "mean_absolute_difference_as_percent_of_the_mean_size": 3.8, "mean_absolute_difference_in_changes_between_members_as_percent_of_their_mean_size": 3.3}, "r²SCAN against HSE06": {"on_each_member's_sign": {"agree": 2, "disagree": 0, "too_close_to_tell": 1}, "on_each_pair's_order": {"agree": 2, "disagree": 0, "too_close_to_tell": 1}, "mean_difference": -0.133, "mean_absolute_difference_as_percent_of_the_mean_size": 7.5, "mean_absolute_difference_in_changes_between_members_as_percent_of_their_mean_size": 6.7}}}]}